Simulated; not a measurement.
{"formula": "FrPdAtO6", "space_group": "P312", "property": "orbital make-up of the electronic states", "method": {"name": "r²SCAN, with Löwdin's projections of the states", "program": "our DFT code", "known_error": "In our tests on 61 crystals, our DFT code and VASP agreed within 0.05 eV on a centre and 1 point on a share nine times in ten, but another choice of orbitals often changes a share by 10 to 60% of itself, and typically moves a centre by 0.1 eV, or by 0.3 for an early metal's d and 0.7 for a metal's p."}, "notes": ["Our DFT code projects the states on free atoms' orbitals, made orthogonal by Löwdin's method, and our own script averages over energy, so counts and shares are approximate.", "A shell's centre is the mean energy of the middle 80% of its filled states, over all its element's atoms, and its marks are the means around their 10% and 90% points. Its count includes its share of the bonds, so a formally empty shell has one too.", "What a shell has below the lowest energy that is counted, as in the 2s bands of N, O and F, is left out, so its count can be short.", "Energies are from the valence-band top, and states are counted down to −12 eV. A shell may have gaps between its marks, so its centre is a mean and needn't be a level. Weight in a distant band can pull a mark far out, and the centre too.", "The shares of the highest filled and the lowest empty state are means over any states that are degenerate with them. Those within 0.3 eV can differ, since a flatter band nearby can outweigh that state.", "The rest of the states lies in shells that aren't named, such as most elements' outer s, or in no orbital, as between the atoms. Most metals' empty p shells aren't projected on, so their neighbours' counts and shares take in part of that weight.", "These states are calculated without spin–orbit coupling, which would split At 6p.", "The remaining notes are on the crystal's structure and ground state.", "Nearly all the compounds of At and Fr from which the hull is built are copies of like elements' compounds, so a missing competing phase is likelier than usual.", "Spin–orbit coupling, left out unless a result names it, is strong in At. In our r²SCAN tests it raised four astatides' formation energies by 0.2 eV per At atom, lowered KAtF₄'s by as much, and narrowed the astatides' gaps by up to 0.9 eV.", "In our tests on compounds of Rh, Ir, Pd, Pt or Au with oxygen or a halogen, the gap in r²SCAN was typically 30 to 50% narrower than HSE06's, which may itself be too wide."], "values": {"filled_shells": {"Pd 4d": {"electrons_per_atom": 7.8, "centre_eV": -3.58, "lower_mark_eV": -6.1, "upper_mark_eV": -0.3}, "At 6p": {"electrons_per_atom": 1.6, "centre_eV": -5.42, "lower_mark_eV": -6.4, "upper_mark_eV": -2.5}, "O 2p": {"electrons_per_atom": 4.8, "centre_eV": -2.28, "lower_mark_eV": -5.5, "upper_mark_eV": -0.5}}, "shares_within_0.3_eV_of_the_valence_band_top_percent": {"O 2p": 71, "Pd 4d": 25, "At 6p": 1, "the rest": 3}, "shares_within_0.3_eV_of_the_conduction_band_bottom_percent": {"O 2p": 70, "Pd 4d": 9, "the rest": 20}, "shares_of_the_highest_filled_state_percent": {"O 2p": 68, "Pd 4d": 28, "At 6p": 1, "the rest": 3}, "shares_of_the_lowest_empty_state_percent": {"O 2p": 64, "Pd 4d": 8, "the rest": 28}}, "structure": {"cell": {"a": 5.296, "c": 7.032}, "sites": [["Fr", "1a", 0, 0, 0], ["Pd", "1d", "1/3", "2/3", 0.5], ["At", "1f", "2/3", "1/3", 0.5], ["O", "6l", 0.0048, 0.3731, 0.6584]], "relaxed_in": "r²SCAN", "starting_structure": "a guess, made by putting other elements into another crystal's structure, with its cell estimated from like compounds, by learned potentials and a fit to DFT's volumes"}, "ground_state": {"method": "r²SCAN", "program": "our DFT code", "energy_above_hull_meV_per_atom": 94, "magnetic_order": "none"}, "run_times": {"this_property": ["Our DFT code, r²SCAN single point with density of states (9 atoms, 144 k-points, 1,152-point k-mesh for the density of states): 11 s on 16 vCPUs (AMD EPYC)."]}}